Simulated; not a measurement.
{"property": "capture of carriers at a defect's level", "host": "zinc-blende CdTe", "formula": "CdTe", "space_group": "F-43m", "defect": "As on a site of Te", "symbol": "As_Te", "level": "(+1/0)", "method": "Every value is calculated by DFT, and not measured, in a plane-wave PAW program. The cell has 216 sites, on r²SCAN's lattice. Each charge's start came from a search of many sites, shapes and spins in r²SCAN and HSE06, on an earlier build. HSE06 relaxed those starts. To find two states that a downhill path joins, one charge's structure is then given the other charge and relaxed. There is no spin–orbit coupling, dispersion term, vibrational entropy or narrowing of the gap by vibrations.", "no_result_in_HSE06": "When the lowest As_Te(+1) was given an electron, a carrier stayed spread over the cell as it relaxed. When the lowest As_Te(0) was given a hole, a carrier stayed spread over the cell as it relaxed. No two localised states with their level in the gap were obtained. So it has no curves, which doesn't show that the real defect lacks this level.", "run_times": ["HSE06 relaxation and search for lower electronic states in the DFT code, 4 runs (216 atoms): 40 to 117 s each on one H100."]}